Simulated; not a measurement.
{"series": "Core-level shifts of Mg in 4H-SiC", "what_changes": "its site, its partner and the charge", "about": "These values are gathered from the members' own records, and the series may have further members that aren't given here. A pair of members is compared in the methods that have both. The methods disagree on it if two put it in opposite orders, each by more than any stated margin, and it's otherwise too close to tell if one is within that margin. Signs are counted likewise. A percentage is null where the mean size is within the margin. Agreement between methods doesn't show that they're right.", "quantities": [{"quantity": "its Mg 2p shift, against the line of Mg_Si(-2) in the same crystal, in eV", "methods_and_checks": ["Each is a ΔSCF shift in VASP, with a whole core hole, on r²SCAN's structure in a cell of 160 sites, and is positive for a higher binding energy. A small v is a vacancy. This method missed its lab check: r²SCAN's shifts of hosts' atoms were a mean 56% off those measured for the same bonds at surfaces, at interfaces and in films, mostly too large at charged defects and too small at neutral ones, and its shifts of guests were 89% off. That of Si–H in silicon had the wrong sign, and no metal's line was checked. In our test on one pair of gas molecules, the frozen core of this PAW file for Mg made the Mg 2p shift 13% larger than all-electron ΔSCF's in PySCF."], "members": [{"member": "As_Si–Mg_Si(-1)", "note": "The Mg has 4 C at 2.07 to 2.09 Å. The site of Si that holds Mg is of kind 1 of 2, which has 4 C at 1.88 to 1.89 Å in the perfect crystal. The site of Si that holds As is of kind 1 of 2, which has 4 C at 1.88 to 1.89 Å in the perfect crystal.", "r²SCAN": 0.42, "HSE06": 0.42, "PBEsol": 0.4}, {"member": "B_C–Mg_Si(-1)", "note": "The Mg has 3 C at 2.05 to 2.06 Å and 1 B at 2.31 Å. The site of C that holds B is of kind 2 of 2, which has 4 Si at 1.89 Å in the perfect crystal. The site of Si that holds Mg is of kind 2 of 2, which has 4 C at 1.89 to 1.90 Å in the perfect crystal.", "r²SCAN": 1.17, "HSE06": 1.26, "PBEsol": 1.07}, {"member": "Be_Si–Mg_Si(-2)", "note": "The Mg has 4 C at 2.07 to 2.18 Å. The site of Si that holds Mg is of kind 1 of 2, which has 4 C at 1.88 to 1.89 Å in the perfect crystal. The site of Si that holds Be is of kind 1 of 2, which has 4 C at 1.88 to 1.89 Å in the perfect crystal. In the search for starts, another spin was too close to this closed shell to tell which is lower. With the hole the far atoms feel only part of the charge that they do of a hole in the perfect crystal (47% in r²SCAN and 47% in PBEsol). So some charge may have fallen towards that hole, or another final state may lie close by, and this shift is less sure.", "r²SCAN": 0.62, "PBEsol": 0.56}, {"member": "C_Si–Mg_Si(-2)", "note": "The Mg has 4 C at 2.08 to 2.12 Å. The site of Si that holds C is of kind 1 of 2, which has 4 C at 1.88 to 1.89 Å in the perfect crystal. The site of Si that holds Mg is of kind 1 of 2, which has 4 C at 1.88 to 1.89 Å in the perfect crystal.", "r²SCAN": 0.04, "HSE06": 0.03, "PBEsol": 0.03}, {"member": "Cl_C–Mg_Si(+1)", "note": "The Mg has 3 C at 2.01 Å and 1 Cl at 2.33 Å. The site of C that holds Cl is of kind 2 of 2, which has 4 Si at 1.89 Å in the perfect crystal. The site of Si that holds Mg is of kind 2 of 2, which has 4 C at 1.89 to 1.90 Å in the perfect crystal.", "r²SCAN": 1.7, "HSE06": 1.72, "PBEsol": 1.64}, {"member": "Cl_C–Mg_Si(-1)", "note": "The Mg has 3 C at 2.02 to 2.03 Å and 1 Cl at 2.30 Å. The site of C that holds Cl is of kind 1 of 2, which has 4 Si at 1.88 to 1.90 Å in the perfect crystal. The site of Si that holds Mg is of kind 1 of 2, which has 4 C at 1.88 to 1.89 Å in the perfect crystal.", "r²SCAN": 1.2, "HSE06": 1.22, "PBEsol": 1.13}, {"member": "F_C–Mg_Si(+1)", "note": "The Mg has 3 C at 2.05 to 2.07 Å and 1 F at 2.06 Å. The site of Si that holds Mg is of kind 1 of 2, which has 4 C at 1.88 to 1.89 Å in the perfect crystal. The site of C that holds F is of kind 1 of 2, which has 4 Si at 1.88 to 1.90 Å in the perfect crystal.", "r²SCAN": 2.18, "HSE06": 2.21, "PBEsol": 2.11}, {"member": "F_C–Mg_Si(-1)", "note": "The Mg has 1 F at 1.90 Å and 3 C at 2.06 Å. The site of C that holds F is of kind 2 of 2, which has 4 Si at 1.89 Å in the perfect crystal. The site of Si that holds Mg is of kind 2 of 2, which has 4 C at 1.89 to 1.90 Å in the perfect crystal.", "r²SCAN": 1.17, "HSE06": 1.2, "PBEsol": 1.13}, {"member": "Mg_Si–C_i(-2)", "note": "The Mg has 5 C at 2.06 to 2.18 Å. The site of Si that holds Mg is of kind 1 of 2, which has 4 C at 1.88 to 1.89 Å in the perfect crystal. The site of C that holds C and C is of kind 1 of 2, which has 4 Si at 1.88 to 1.90 Å in the perfect crystal.", "r²SCAN": 0.48, "HSE06": 0.47, "PBEsol": 0.47}, {"member": "Mg_Si–C_i(0)", "note": "The Mg has 5 C at 2.03 to 2.26 Å. The site of Si that holds Mg is of kind 1 of 2, which has 4 C at 1.88 to 1.89 Å in the perfect crystal. The site of C that holds C and C is of kind 1 of 2, which has 4 Si at 1.88 to 1.90 Å in the perfect crystal.", "r²SCAN": 1.39, "HSE06": 1.41, "PBEsol": 1.33}, {"member": "Mg_Si–F_i(-1)", "note": "The Mg has 1 F at 1.77 Å, 4 C at 2.02 to 2.32 Å and 3 Si at 2.57 to 2.59 Å. The site of Si that holds F and Mg is of kind 1 of 2, which has 4 C at 1.88 to 1.89 Å in the perfect crystal.", "r²SCAN": 0.92, "HSE06": 0.94, "PBEsol": 0.89}, {"member": "Mg_Si–H_i(-1)", "note": "The Mg has 1 H at 1.73 Å and 4 C at 2.00 to 2.55 Å. The site of Si that holds Mg is of kind 1 of 2, which has 4 C at 1.88 to 1.89 Å in the perfect crystal.", "r²SCAN": 1.08, "HSE06": 1.11, "PBEsol": 1.03}, {"member": "Mg_Si–N_C(-1)", "note": "The Mg has 3 C at 2.07 to 2.09 Å and 1 N at 2.09 Å. The site of Si that holds Mg is of kind 1 of 2, which has 4 C at 1.88 to 1.89 Å in the perfect crystal. The site of C that holds N is of kind 1 of 2, which has 4 Si at 1.88 to 1.90 Å in the perfect crystal.", "r²SCAN": 0.99, "HSE06": 1.0, "PBEsol": 0.94}, {"member": "Mg_Si–O_C(0)", "note": "The Mg has 3 C at 2.06 to 2.07 Å and 1 O at 2.12 Å. The site of Si that holds Mg is of kind 1 of 2, which has 4 C at 1.88 to 1.89 Å in the perfect crystal. The site of C that holds O is of kind 1 of 2, which has 4 Si at 1.88 to 1.90 Å in the perfect crystal.", "r²SCAN": 1.74, "HSE06": 1.76, "PBEsol": 1.66}, {"member": "Mg_Si–O_i(-2)", "note": "The Mg has 4 C at 2.11 to 2.19 Å and 1 O at 2.17 Å. The site of Si that holds Mg is of kind 1 of 2, which has 4 C at 1.88 to 1.89 Å in the perfect crystal.", "r²SCAN": 0.27, "HSE06": 0.27, "PBEsol": 0.25}, {"member": "Mg_Si–O_i(0)", "note": "The Mg has 1 O at 1.97 Å and 4 C at 2.03 to 2.41 Å. The site of C that holds C and O is of kind 1 of 2, which has 4 Si at 1.88 to 1.90 Å in the perfect crystal. The site of Si that holds Mg is of kind 1 of 2, which has 4 C at 1.88 to 1.89 Å in the perfect crystal.", "r²SCAN": 1.66, "HSE06": 1.68, "PBEsol": 1.6}, {"member": "Mg_Si–P_C(-1)", "note": "The Mg has 4 C at 2.04 to 2.58 Å and 1 P at 2.32 Å. The site of C that holds P is of kind 2 of 2, which has 4 Si at 1.89 Å in the perfect crystal. The site of Si that holds Mg is of kind 1 of 2, which has 4 C at 1.88 to 1.89 Å in the perfect crystal.", "r²SCAN": 0.52, "HSE06": 0.54, "PBEsol": 0.51}, {"member": "Mg_Si–P_Si(-1)", "note": "The Mg has 4 C at 2.07 to 2.11 Å. The site of Si that holds Mg is of kind 1 of 2, which has 4 C at 1.88 to 1.89 Å in the perfect crystal. The site of Si that holds P is of kind 1 of 2, which has 4 C at 1.88 to 1.89 Å in the perfect crystal.", "r²SCAN": 0.49, "HSE06": 0.49, "PBEsol": 0.47}, {"member": "Mg_Si–S_C(0)", "note": "The Mg has 4 C at 2.03 to 2.60 Å and 1 S at 2.34 Å. The site of Si that holds Mg is of kind 1 of 2, which has 4 C at 1.88 to 1.89 Å in the perfect crystal. The site of C that holds S is of kind 2 of 2, which has 4 Si at 1.89 Å in the perfect crystal.", "r²SCAN": 1.17, "HSE06": 1.19, "PBEsol": 1.13}, {"member": "Mg_Si–Si_C(0)", "note": "The Mg has 4 C at 2.02 to 2.25 Å and 4 Si at 2.44 to 2.55 Å. The site of Si that holds Mg is of kind 1 of 2, which has 4 C at 1.88 to 1.89 Å in the perfect crystal. The site of C that holds Si is of kind 2 of 2, which has 4 Si at 1.89 Å in the perfect crystal.", "r²SCAN": 1.48, "HSE06": 1.54, "PBEsol": 1.41}, {"member": "Mg_Si–Ti_Si(-2)", "note": "The Mg has 4 C at 2.08 to 2.09 Å. The site of Si that holds Mg is of kind 1 of 2, which has 4 C at 1.88 to 1.89 Å in the perfect crystal. The site of Si that holds Ti is of kind 1 of 2, which has 4 C at 1.88 to 1.89 Å in the perfect crystal.", "r²SCAN": 0.14, "HSE06": 0.15, "PBEsol": 0.14}, {"member": "Mg_Si–V_Si(-1)", "note": "The Mg has 4 C at 2.07 to 2.14 Å. The site of Si that holds Mg is of kind 1 of 2, which has 4 C at 1.88 to 1.89 Å in the perfect crystal. The site of Si that holds V is of kind 2 of 2, which has 4 C at 1.89 to 1.90 Å in the perfect crystal.", "r²SCAN": 0.69, "HSE06": 0.71, "PBEsol": 0.67}, {"member": "Mg_Si–v_C(-2)", "note": "The Mg has 3 C at 2.10 to 2.16 Å. The empty site of C is of kind 1 of 2, which has 4 Si at 1.88 to 1.90 Å in the perfect crystal. The site of Si that holds Mg is of kind 1 of 2, which has 4 C at 1.88 to 1.89 Å in the perfect crystal.", "r²SCAN": 0.89, "HSE06": 0.92, "PBEsol": 0.85}, {"member": "Mg_Si–v_C(0)", "note": "The Mg has 3 C at 2.08 to 2.10 Å. The empty site of C is of kind 1 of 2, which has 4 Si at 1.88 to 1.90 Å in the perfect crystal. The site of Si that holds Mg is of kind 1 of 2, which has 4 C at 1.88 to 1.89 Å in the perfect crystal.", "r²SCAN": 1.68, "HSE06": 1.7, "PBEsol": 1.61}], "agreement": {"margin": 0.1, "all methods": {"on_each_member's_sign": {"agree": 23, "disagree": 0, "too_close_to_tell": 1}, "on_each_pair's_order": {"agree": 244, "disagree": 0, "too_close_to_tell": 32}}, "PBEsol against r²SCAN": {"on_each_member's_sign": {"agree": 23, "disagree": 0, "too_close_to_tell": 1}, "on_each_pair's_order": {"agree": 244, "disagree": 0, "too_close_to_tell": 32}, "mean_difference": -0.0442, "mean_absolute_difference_as_percent_of_the_mean_size": 4.4, "mean_absolute_difference_in_changes_between_members_as_percent_of_their_mean_size": 4.6}, "HSE06 against r²SCAN": {"on_each_member's_sign": {"agree": 22, "disagree": 0, "too_close_to_tell": 1}, "on_each_pair's_order": {"agree": 226, "disagree": 0, "too_close_to_tell": 27}, "mean_difference": 0.0204, "mean_absolute_difference_as_percent_of_the_mean_size": 2.2, "mean_absolute_difference_in_changes_between_members_as_percent_of_their_mean_size": 3.2}}}]}